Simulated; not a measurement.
{"property": "segregation of a dopant, solute or vacancy to a planar fault", "host": "SiC", "host_structure": "4H", "fault": "double Shockley stacking fault (6,2) on (0 0 0 1)", "guest": "Al on a site of C, at a charge of −1", "series": ["Guests on sites of C at the double Shockley stacking fault (6,2) on (0 0 0 1) in 4H-SiC"], "definition": "A segregation energy is that of the cell with the guest at a site, less that with it at the reference, 14.2 Å from the fault's middle. A negative one means that the fault binds the guest. The fault's numbers are Zhdanov's, counted towards the Si face. The cell has a uniform background of opposite charge, and no free carriers. The record is for this charge alone, which needn't be the stable one. The fault is polar: in r²SCAN an electron's potential energy steps by −0.258 eV across it, as the height rises towards the cation face. So a negative guest lies 0.258 eV higher anywhere below the fault, until free carriers screen the step. Its energies are shifted to count from the crystal on the other side, with the repeated cell's own field taken out. Every method takes r²SCAN's step, so they agree more than they otherwise would. The perfect crystal has two unlike sites, and the reference is the lower, which is cubic. Far from the fault the hexagonal one lies 0.043 eV higher in r²SCAN, and that much of such a site's energy isn't the fault's doing.", "method": "r²SCAN in VASP 6.6.1, with plane waves and PAW, in a fixed periodic cell of 288 sites, in which the faults lie 30 Å apart and the guest 10.7 Å from its images. The learned potential PET-MAD, which knows no charge, relaxed 24 starts, with the guest or its neighbours pushed off each site. r²SCAN relaxed every atom, from each ideal site, shaken and without symmetry. It took the PAW files C, Si and Al, and our own optimiser moved the atoms. Any Bader charges are critic2's, on VASP's grid, and any moments are within the PAW spheres. The plane waves had a cutoff of 500 eV, with Gaussian smearing of 0.01 eV, and energies are taken to zero width. The k-mesh was 2×2×1, shifted off Γ. Each final structure was run with and without spin, unless it had closed shells and a gap of over 0.4 eV, and the lower state kept. HSE06 and PBEsol repeated the main sites as single points on r²SCAN's structures, at 500 and 500 eV. The structures were scaled by 1.001 for PBEsol, which brings the pure host to that functional's own volume. HSE06 began from r²SCAN's spin, at the one k-point (¼, ¼, ¼) and with a coarser grid for the orbitals, and its energies add r²SCAN's change from those to its own mesh and grid. There is no spin–orbit coupling, and no vibration or temperature. Neighbours are listed out to 2.30 Å, or to 1.22 times the nearest one's distance if that is more. The clean fault's and the perfect crystal's values are from smaller cells, with their own meshes and cutoffs. VASP's warning BRMIX is harmless where it comes from starting a charged cell with neutral atoms' densities.", "known_errors": "No segregation energy has been checked against a measurement. Wider or longer cells moved ten guests' energies by 0.003 eV (3%) on average, and at most by 0.019. A search with about three times the starts, and harder shakes, changed one of 32 cases drawn at random by over 0.01 eV: an interstitial H, by 0.08. None of those guests had a lone pair. Any checks and tests that are quoted were made in another program, our DFT code, on like cells. On 33 cases in semiconductors, the two programs' segregation energies differed on average by 0.005 eV (2%) in r²SCAN and 0.004 (2%) in HSE06, and at most by 0.04 of 1.5 eV.", "segregation_energy_on_the_site_nearest_the_fault's_middle_eV": {"r2SCAN": 0.081, "HSE06": 0.069, "PBEsol": 0.063}, "agreement": "The methods agree on the sign. They span 0.018, or 25% of their mean size.", "lowest_site_near_the_fault": {"height_ang": 3.46, "segregation_energy_eV": {"r2SCAN": 0.034, "HSE06": 0.019, "PBEsol": 0.025}}, "sites": [{"height_ang": 0.94, "segregation_energy_eV": {"r2SCAN": 0.081, "HSE06": 0.069, "PBEsol": 0.063}, "r2SCAN": {"without_the_guest": {"stacking": "cubic", "neighbours_ang": "3 Si at 1.883, 1 Si at 1.888"}, "neighbours_ang": "3 Si at 2.178, 1 Si at 2.184", "move_off_the_site_ang": 0.01, "bader_charge_e": 1.9, "gap_on_a_mesh_that_misses_the_band_edges_eV": 0.96}}, {"height_ang": -1.57, "segregation_energy_eV": {"r2SCAN": 0.148, "HSE06": 0.139, "PBEsol": 0.129}, "r2SCAN": {"without_the_guest": {"stacking": "cubic", "neighbours_ang": "3 Si at 1.883, 1 Si at 1.888"}, "neighbours_ang": "3 Si at 2.178, 1 Si at 2.184", "move_off_the_site_ang": 0.0, "bader_charge_e": 1.9, "gap_on_a_mesh_that_misses_the_band_edges_eV": 0.88}}, {"height_ang": 3.46, "segregation_energy_eV": {"r2SCAN": 0.034, "HSE06": 0.019, "PBEsol": 0.025}, "r2SCAN": {"without_the_guest": {"stacking": "cubic", "neighbours_ang": "3 Si at 1.883, 1 Si at 1.888"}, "neighbours_ang": "3 Si at 2.177, 1 Si at 2.183", "move_off_the_site_ang": 0.01, "bader_charge_e": 1.9, "gap_on_a_mesh_that_misses_the_band_edges_eV": 0.96}}, {"height_ang": -4.09, "segregation_energy_eV": {"r2SCAN": 0.237}, "r2SCAN": {"without_the_guest": {"stacking": "cubic", "neighbours_ang": "4 Si at 1.884"}, "neighbours_ang": "3 Si at 2.177, 1 Si at 2.182", "move_off_the_site_ang": 0.02, "bader_charge_e": 1.9, "gap_on_a_mesh_that_misses_the_band_edges_eV": 0.74}}, {"height_ang": 13.53, "segregation_energy_eV": {"r2SCAN": 0.043}, "r2SCAN": {"without_the_guest": {"stacking": "hexagonal", "neighbours_ang": "3 Si at 1.882, 1 Si at 1.892"}, "neighbours_ang": "3 Si at 2.172, 1 Si at 2.200", "move_off_the_site_ang": 0.01, "bader_charge_e": 1.9, "gap_on_a_mesh_that_misses_the_band_edges_eV": 0.54}}, {"height_ang": -14.16, "role": "the reference", "stands_at_eV": 0.258, "r2SCAN": {"without_the_guest": {"stacking": "cubic", "neighbours_ang": "4 Si at 1.885"}, "neighbours_ang": "4 Si at 2.175", "move_off_the_site_ang": 0.01, "bader_charge_e": 1.9, "gap_on_a_mesh_that_misses_the_band_edges_eV": 0.54}}], "clean_fault_r2SCAN": {"energy_mJ_per_m2": -1.0, "expansion_along_the_normal_ang": -0.014, "volume_for_each_site_ang3": 10.31}, "perfect_crystal_r2SCAN": {"space_group": "P6_3mc (186)", "unstrained_cell_to_which_the_indices_refer": {"a_ang": 3.076, "b_ang": 3.076, "c_ang": 10.071, "alpha": 90.0, "beta": 90.0, "gamma": 120.0}, "bulk_modulus_at_fixed_shape_and_sites_GPa": 228, "unstrained_gap_on_its_own_denser_mesh_eV": 2.61}, "structures_r2SCAN": {"about": "The atoms are those nearest the guest, in Å from it, with z along the fault's normal.", "cell_ang": [[9.228, -5.328, 0.0], [0.0, 10.655, 0.0], [-1.538, 0.888, 30.199]], "at_a_height_of_0.94_ang": ["Al 0.000 0.000 0.000", "Si 1.774 1.024 0.740", "Si 0.000 -2.048 0.740", "Si -1.774 1.024 0.741", "Si 0.001 -0.001 -2.184", "C 3.172 -0.002 0.004", "C 1.587 -2.746 0.004", "C -3.172 -0.002 0.005", "C -1.585 2.747 0.004", "C 1.585 2.748 0.004", "C -1.588 -2.747 0.005", "C -1.593 -0.921 -2.603", "C 0.001 1.839 -2.603", "C 1.594 -0.921 -2.604", "C 0.000 -1.833 2.623", "C 1.588 0.917 2.623", "C -1.588 0.917 2.624"], "at_the_reference": ["Al 0.000 0.000 0.000", "Si 0.000 0.000 -2.172", "Si -1.770 1.022 0.746", "Si 0.000 -2.044 0.746", "Si 1.770 1.022 0.746", "Si 0.000 0.000 3.138", "C 1.584 2.748 0.014", "C 3.172 -0.002 0.014", "C -1.588 -2.746 0.014", "C 1.588 -2.745 0.014", "C -3.172 -0.002 0.014", "C -1.584 2.748 0.014", "C -1.590 -0.918 -2.594", "C 0.000 1.836 -2.594", "C 1.590 -0.918 -2.594", "C 0.000 -1.836 2.630", "C 1.590 0.918 2.630", "C -1.590 0.918 2.630"]}, "run_times": ["r²SCAN relaxation of the perfect crystal, in VASP (8 atoms): 614 s on 16 vCPUs (AMD EPYC).", "r²SCAN relaxation of a fault, with single points of it and of the perfect crystal, in VASP, 2 runs (24 to 40 atoms): 540 to 1,242 s each on 32 vCPUs (AMD EPYC).", "a search of a guest's sites and forms on the learned potential PET-MAD (288 atoms): 202 s on 16 vCPUs (Intel Xeon).", "r²SCAN runs of the wide cell without a guest, in VASP, 2 runs (288 atoms): 1,050 to 5,371 s each on 32 vCPUs (AMD EPYC, Intel Xeon).", "r²SCAN relaxation and single point of a guest at one site, in VASP, 6 runs (288 atoms): 4,274 to 6,310 s each on 32 vCPUs (AMD EPYC, Intel Xeon).", "HSE06 single points on r²SCAN's structures, in VASP, 4 runs (288 atoms): 2,183 to 3,897 s each on 32 vCPUs (AMD EPYC).", "PBEsol search for the perfect crystal's volume, in VASP (8 atoms): 41 s on 16 vCPUs (AMD EPYC).", "PBEsol single points on r²SCAN's structures, in VASP, 4 runs (288 atoms): 314 to 1,546 s each on 32 vCPUs (AMD EPYC, Intel Xeon)."]}